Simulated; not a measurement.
{"material": "I4/mmm ZrH₂(101) on Pmn2₁ Cu₃AsS₄(110)", "family": "metals on semiconductors and insulators", "design": {"substrate": "Cu3AsS4", "film": "ZrH2", "fit": 1}, "method": "One abrupt interface between two stoichiometric slabs in vacuum, at 0 K, with the film strained to the substrate. Indices are on the axes of each space group's standard setting. Each crystal was relaxed beforehand in r²SCAN+rVV10 in VASP. The learned potential PET-MAD ranked its faces and endings, and with D3 chose the arrangement, and but for magnetic metals and some other magnets set the film's thinning and inner displacements and each slab's far face, which DFT holds as they are. r²SCAN+rVV10 in our DFT code (PAW, 480 eV, dipole correction) relaxed up to 6 Å on each side of the interface, and the same atoms of each slab alone, for up to three pairs of endings. The values are those of the pair with the highest work of separation less the cost of its two cuts, which is the potential's less what the bare slabs gain in DFT. Band edges are those of the unstrained bulk crystals in HSE06, plus any spin–orbit shift from r²SCAN in VASP, lined up by the atoms' potentials in each slab's middle, and followed to the interface along any field there.", "check_against_measurements": {"summary": "The barriers were compared with published measurements on 249 pairs, whatever face was measured and with a pair's two barriers related by its measured gap, and were 0.45 eV off for electrons and 0.53 for holes (root mean square), with the largest misses on wide gaps. Their differences between two substrates under one metal beat predicting none, though for electrons only narrowly without the gaps of over 5 eV, but those between two metals on one substrate didn't: they were 0.44 eV off against 0.38, though 70% of those measured at 0.2 eV or more had the right sign. The works were compared with those of 62 pairs, mostly from liquid drops on ceramics or glass and then raised by 28% (the median by which the solid metals' calculated surface energies exceed their liquids' measured surface tensions), and were 0.76 J/m² too high on average, most of all on nitrides, SiC and diamond, and their differences were worse than predicting none (1.04 against 0.54 J/m²). The dipole is unchecked. Where two metals' barriers were calculated to differ by 0.65 eV or more, the measured difference was typically a third of that, so a ranking of metals is the calculation's, and may not hold in real contacts. The 25 electron barriers that were calculated at 0.6 eV or less, with 1.5 eV or more for holes, were 0.5 eV too low on average. About a fifth of the library was added after this comparison: most of its magnets, ordered alloys and semimetals, every crystal of over 24 atoms, and those with Pr, Nd or a noble gas. Eleven electron barriers with those metals, seven of them Cr's, were then 0.77 eV off, or 0.43 without Cr on BN, which was 2.2 eV too low. Three more were stopped unfinished.", "properties": {"electron barrier": {"bar": "missed, with an error in a change of substrate of 0.63 eV, against a bar of 0.40 and 1.31 for predicting no change", "least_change_taken_as_resolved": "0.65 eV"}, "hole barrier": {"bar": "missed, with an error in a change of substrate of 0.80 eV, against a bar of 0.40 and 1.71 for predicting no change", "least_change_taken_as_resolved": "0.8 eV"}}, "failed": {"a barrier's change between two metals on one substrate": "an error of 0.44 eV, against a bar of 0.40 and 0.38 for predicting no change", "work of separation": "an error in a change of 1.04 J/m², against a bar of 0.45 and 0.54 for predicting no change"}}, "known_limit": "Against measurements of liquid metals on crystals with a gap, this method's works of separation did worse than predicting no change. They are those of ideal, clean faces, and can be many times the measured ones, above all on diamond, SiC and nitrides.", "warnings": ["Nothing tests how far the two crystals would react in time, or whether this interface could be grown. Other faces, endings or oxygen contents can give very different values."], "caution": "Some of these results are doubtful; see the notes after them.", "substrate": {"formula": "Cu3AsS4", "space_group": "Pmn2_1", "lattice_lengths_A": [7.335, 6.383, 6.107], "face": "(110)", "cells_in_the_ending": 1, "outer_planes_before_relaxing": "CuS, CuS at 0.4 Å, CuS at 1.2 Å, AsS at 1.6 Å", "on_the_relaxed_bare_face": "each element's outermost atom lies at a depth of 0.0 Å for S, 0.7 Å for Cu and 1.6 Å for As", "hse06_gap_eV": 0.97, "r2scan_rvv10_gap_without_spin_orbit_coupling_eV": 0.2, "spin_orbit_coupling_included": true, "bare_ionisation_energy_eV": 5.48, "bare_electron_affinity_eV": 4.51}, "film": {"formula": "ZrH2", "space_group": "I4/mmm", "lattice_lengths_A": [3.508, 3.508, 4.443], "face": "(101)", "cells_in_the_ending": 1, "outer_planes_before_relaxing": "H, Zr at 0.7 Å, H at 1.4 Å, H at 2.8 Å", "on_the_relaxed_bare_face": "each element's outermost atom lies at a depth of 0.0 Å for H and 0.9 Å for Zr", "note": "The lattice lengths are the unstrained crystal's, and the bare levels the strained film's.", "bare_work_function_eV": 3.76}, "fit": "6 cells of ZrH₂(101) on 1 of Cu₃AsS₄(110), with [1-3-1] along [001], in 59.4 Å² and 152 atoms; the film is strained by +3.8% and −4.0% in the plane and +0.0% along its normal", "values": {"electron_barrier_eV": 0.4, "hole_barrier_eV": 0.57, "work_of_separation_J_per_m2": 1.67, "shortest_distance_across_A": 2.39, "interface_dipole_eV": -1.15}, "standard_errors": {"electron_barrier_eV": 0.2, "hole_barrier_eV": 0.2, "interface_dipole_eV": 0.2}, "definitions": {"electron_barrier_eV": "The substrate's conduction edge less the Fermi level.", "hole_barrier_eV": "The Fermi level less the substrate's valence edge.", "work_of_separation_J_per_m2": "The energy to part the interface into two relaxed slabs, with the film still strained.", "shortest_distance_across_A": "The shortest distance between an atom of the substrate and one of the film.", "interface_dipole_eV": "How far joining raises the film's levels against the substrate's, from where a common vacuum level puts them.", "standard_errors": "Rough allowances for tied endings, a field in a slab, charge in r²SCAN's bands or a semimetal's gap on the k-mesh. They aren't statistical, and leave out the method's own error."}, "search": ["the learned potential PET-MAD, with D3's dispersion, relaxed 32 placings, and has a work of separation of 1.87 J/m² for this one", "Cu₃AsS₄ ends, before relaxing and in one cell of its face, in CuS, CuS at 0.4 Å, CuS at 1.2 Å, AsS at 1.6 Å", "ZrH₂ ends, before relaxing and in one cell of its face, in H, Zr at 0.7 Å, H at 1.4 Å, H at 2.8 Å"], "other_endings": [], "bonding": "shortest distance across 2.39 Å (H–Cu, the film's atom first); contacts within 1.17 times their covalent radii and 0.7 Å of both atoms' shortest: Zr–S 15.2 per nm² at 2.50–2.68 Å, Zr–Cu 11.8 per nm² at 2.74–3.03 Å", "structure": {"cell_A": [[6.107, 0.0, 0.0], [0.0, 9.723, 0.0], [0.0, 0.0, 48.0]], "symbols": "Cu S S Cu Cu S As S S As S Cu Cu S S Cu Cu S S Cu Cu S As S S As S Cu Cu S S Cu Cu S S Cu Cu S As S S As S Cu Cu S S Cu Cu S S Cu Cu S As S S As S Cu Cu S S Cu Cu S S Cu Cu S As S S As S Cu Cu S S Cu H Zr H H Zr H H Zr H H Zr H H Zr H H Zr H H Zr H H Zr H H Zr H H Zr H H Zr H H Zr H H Zr H H Zr H H Zr H H Zr H H Zr H H Zr H H Zr H H Zr H H Zr H H Zr H H Zr H H Zr H", "substrate_atoms": 80, "positions_from_the_learned_potential_A": [[5.86, 2.41, 7.53], [3.78, 2.03, 6.87], [0.77, 4.37, 7.34], [2.85, 3.8, 7.83], [5.82, 8.49, 8.71], [3.76, 8.4, 8.0], [3.04, 0.7, 8.47], [0.78, 0.65, 8.37], [3.89, 5.04, 9.31], [0.02, 4.95, 9.33], [0.86, 6.98, 9.79], [3.12, 7.12, 9.74], [6.07, 1.44, 10.37], [3.8, 1.43, 10.49], [0.76, 3.53, 10.89], [3.04, 3.56, 10.85], [6.1, 7.72, 11.77], [3.85, 7.72, 11.78], [0.75, 0.12, 12.09], [3.01, 0.06, 12.12], [6.06, 4.27, 12.88], [3.81, 4.24, 12.94], [3.06, 6.32, 13.33], [0.82, 6.31, 13.35], [3.87, 0.81, 14.08], [0.0, 0.79, 14.1], [0.75, 2.87, 14.49], [3.01, 2.85, 14.55], [6.06, 7.05, 15.31], [3.81, 7.0, 15.34], [0.78, 9.14, 15.68], [3.05, 9.14, 15.68], [6.1, 3.51, 16.56], [3.83, 3.51, 16.57], [0.75, 5.65, 16.91], [3.01, 5.6, 16.94], [6.06, 0.08, 17.7], [3.81, 0.05, 17.75], [3.06, 2.13, 18.15], [0.82, 2.12, 18.17], [3.87, 6.34, 18.89], [0.0, 6.33, 18.91], [0.75, 8.41, 19.31], [3.01, 8.38, 19.36], [6.06, 2.86, 20.12], [3.81, 2.81, 20.15], [0.78, 4.95, 20.49], [3.05, 4.95, 20.5], [6.1, 9.04, 21.38], [3.83, 9.04, 21.38], [0.75, 1.46, 21.72], [3.01, 1.41, 21.76], [6.06, 5.61, 22.51], [3.81, 5.59, 22.57], [3.06, 7.67, 22.96], [0.82, 7.65, 22.98], [3.87, 2.15, 23.71], [0.0, 2.14, 23.73], [0.75, 4.22, 24.12], [3.01, 4.19, 24.18], [6.09, 8.43, 24.95], [3.83, 8.37, 24.99], [0.85, 0.78, 25.34], [3.13, 0.78, 25.4], [6.05, 4.86, 26.15], [3.81, 4.92, 26.12], [0.72, 6.97, 26.56], [2.98, 6.99, 26.62], [6.01, 1.71, 27.12], [3.85, 1.42, 27.48], [3.14, 3.69, 27.86], [0.91, 3.6, 27.76], [3.87, 7.66, 28.68], [6.08, 8.34, 28.12], [1.23, 0.96, 30.07], [3.19, 0.07, 29.22], [1.25, 4.49, 29.86], [5.11, 4.29, 30.37], [0.97, 7.35, 30.06], [3.47, 5.56, 29.49], [4.98, 5.85, 41.13], [3.93, 7.48, 40.28], [5.87, 4.24, 39.63], [3.64, 7.52, 38.26], [5.57, 4.29, 37.5], [4.49, 5.93, 36.81], [5.37, 4.32, 35.48], [4.27, 5.95, 34.73], [3.19, 7.56, 33.92], [4.12, 6.08, 32.61], [0.09, 5.92, 32.02], [4.93, 4.44, 33.37], [4.98, 2.61, 41.13], [3.93, 4.24, 40.28], [5.87, 1.0, 39.63], [3.64, 4.28, 38.26], [5.57, 1.05, 37.5], [4.49, 2.69, 36.81], [5.38, 1.05, 35.43], [4.33, 2.7, 34.74], [3.12, 4.3, 34.14], [4.26, 2.6, 32.64], [0.17, 2.58, 31.82], [4.96, 1.02, 31.21], [1.92, 4.23, 41.13], [0.87, 5.86, 40.28], [2.82, 2.62, 39.63], [0.58, 5.9, 38.26], [2.52, 2.67, 37.5], [1.43, 4.31, 36.81], [2.34, 2.67, 35.44], [1.23, 4.28, 34.79], [0.19, 5.95, 34.09], [1.12, 4.24, 32.72], [3.16, 4.32, 32.1], [2.19, 2.78, 31.42], [4.98, 9.09, 41.13], [3.93, 0.99, 40.28], [5.87, 7.48, 39.63], [3.64, 1.04, 38.26], [5.57, 7.53, 37.5], [4.49, 9.17, 36.81], [5.38, 7.55, 35.43], [4.29, 9.15, 34.73], [3.22, 1.06, 34.04], [4.16, 9.12, 32.58], [0.03, 9.14, 31.82], [5.03, 7.51, 31.39], [1.92, 0.99, 41.13], [0.87, 2.61, 40.28], [2.82, 9.1, 39.63], [0.58, 2.66, 38.26], [2.52, 9.15, 37.5], [1.43, 1.06, 36.81], [2.34, 9.17, 35.43], [1.23, 1.06, 34.76], [0.18, 2.66, 33.97], [1.13, 1.0, 32.74], [3.08, 1.04, 31.98], [2.04, 9.12, 31.93], [1.92, 7.47, 41.13], [0.87, 9.1, 40.28], [2.82, 5.86, 39.63], [0.58, 9.14, 38.26], [2.52, 5.91, 37.5], [1.43, 7.55, 36.81], [2.32, 5.93, 35.44], [1.25, 7.56, 34.75], [0.16, 9.16, 33.97], [1.11, 7.56, 32.71], [3.09, 7.54, 31.62], [2.07, 5.87, 31.7]], "relaxed_positions_A": [[5.86, 2.41, 7.53], [3.78, 2.03, 6.87], [0.77, 4.37, 7.34], [2.85, 3.8, 7.83], [5.82, 8.49, 8.71], [3.76, 8.4, 8.0], [3.04, 0.7, 8.47], [0.78, 0.65, 8.37], [3.89, 5.04, 9.31], [0.02, 4.95, 9.33], [0.86, 6.98, 9.79], [3.12, 7.12, 9.74], [6.07, 1.44, 10.37], [3.8, 1.43, 10.49], [0.76, 3.53, 10.89], [3.04, 3.56, 10.85], [6.1, 7.72, 11.77], [3.85, 7.72, 11.78], [0.75, 0.12, 12.09], [3.01, 0.06, 12.12], [6.06, 4.27, 12.88], [3.81, 4.24, 12.94], [3.06, 6.32, 13.33], [0.82, 6.31, 13.35], [3.87, 0.81, 14.08], [0.0, 0.79, 14.1], [0.75, 2.87, 14.49], [3.01, 2.85, 14.55], [6.06, 7.05, 15.31], [3.81, 7.0, 15.34], [0.78, 9.14, 15.68], [3.05, 9.14, 15.68], [6.1, 3.51, 16.56], [3.83, 3.51, 16.57], [0.75, 5.65, 16.91], [3.01, 5.6, 16.94], [6.06, 0.08, 17.7], [3.81, 0.05, 17.75], [3.06, 2.13, 18.15], [0.82, 2.12, 18.17], [3.87, 6.34, 18.89], [0.0, 6.33, 18.91], [0.75, 8.41, 19.31], [3.01, 8.38, 19.36], [6.06, 2.86, 20.12], [3.81, 2.81, 20.15], [0.78, 4.95, 20.49], [3.05, 4.95, 20.5], [6.1, 9.04, 21.38], [3.83, 9.04, 21.38], [0.75, 1.46, 21.72], [3.01, 1.41, 21.76], [6.06, 5.61, 22.51], [3.81, 5.59, 22.57], [3.06, 7.67, 22.96], [0.82, 7.65, 22.98], [3.87, 2.15, 23.71], [0.0, 2.14, 23.73], [0.75, 4.22, 24.12], [3.01, 4.19, 24.18], [6.11, 8.43, 24.95], [3.83, 8.38, 24.96], [0.85, 0.8, 25.35], [3.14, 0.81, 25.46], [6.06, 4.8, 26.17], [3.82, 4.81, 26.15], [0.79, 6.89, 26.45], [3.04, 6.93, 26.53], [5.92, 1.69, 27.14], [3.81, 1.29, 27.62], [3.15, 3.59, 27.94], [0.9, 3.56, 27.78], [4.0, 7.63, 28.46], [6.13, 8.31, 27.94], [1.1, 1.14, 30.16], [3.74, -0.13, 29.66], [1.26, 4.46, 29.86], [5.06, 4.3, 30.38], [1.02, 7.55, 30.11], [3.53, 5.78, 29.63], [4.96, 5.9, 41.2], [3.91, 7.52, 40.35], [5.86, 4.28, 39.7], [3.62, 7.57, 38.32], [5.56, 4.33, 37.57], [4.47, 5.97, 36.88], [5.36, 4.37, 35.57], [4.25, 5.99, 34.78], [3.16, 7.62, 34.03], [4.16, 6.11, 32.71], [0.06, 6.02, 31.94], [5.06, 4.4, 33.54], [4.96, 2.66, 41.2], [3.91, 4.28, 40.35], [5.86, 1.04, 39.7], [3.62, 4.33, 38.32], [5.56, 1.09, 37.57], [4.47, 2.73, 36.88], [5.34, 1.13, 35.49], [4.26, 2.78, 34.8], [3.1, 4.38, 34.15], [4.17, 2.71, 32.71], [0.09, 2.71, 31.94], [4.91, 1.21, 31.34], [1.91, 4.28, 41.2], [0.86, 5.9, 40.35], [2.8, 2.66, 39.7], [0.57, 5.95, 38.32], [2.51, 2.71, 37.57], [1.42, 4.35, 36.88], [2.3, 2.74, 35.51], [1.2, 4.38, 34.83], [0.15, 6.03, 34.07], [1.1, 4.37, 32.76], [3.09, 4.43, 32.08], [2.12, 2.89, 31.44], [4.96, 9.14, 41.2], [3.91, 1.04, 40.35], [5.86, 7.53, 39.7], [3.62, 1.09, 38.32], [5.56, 7.57, 37.57], [4.47, 9.21, 36.88], [5.35, 7.61, 35.49], [4.23, 9.23, 34.77], [3.16, 1.14, 34.08], [4.15, 9.26, 32.71], [-0.05, 9.27, 31.78], [4.95, 7.59, 31.43], [1.91, 1.03, 41.2], [0.86, 2.66, 40.35], [2.8, 9.15, 39.7], [0.57, 2.71, 38.32], [2.51, 9.19, 37.57], [1.42, 1.11, 36.88], [2.3, 9.23, 35.49], [1.18, 1.12, 34.79], [0.13, 2.72, 34.08], [1.02, 1.09, 32.79], [3.0, 1.14, 31.98], [1.95, 9.24, 31.91], [1.91, 7.52, 41.2], [0.86, 9.14, 40.35], [2.8, 5.91, 39.7], [0.57, 9.19, 38.32], [2.51, 5.95, 37.57], [1.42, 7.59, 36.88], [2.3, 6.0, 35.5], [1.18, 7.62, 34.78], [0.09, 9.23, 34.0], [1.02, 7.67, 32.76], [3.03, 7.66, 31.87], [2.04, 5.98, 31.65]], "largest_force_eV_per_A": 0.053}, "notes_on_the_results": {"warnings": ["The Fermi level has reached r²SCAN's own valence band, whose carriers hold it back, so the barriers are less sure. The edges are read just behind the relaxed atoms.", "The joined cell has rearranged, moving an atom of S in Cu₃AsS₄ by 1.7 Å and an atom of H in ZrH₂ by 2.2 Å, and another search could end elsewhere.", "The crystals have begun to react or mix, and the values include that. These atoms have lost at least half of their shortest bonds to their own crystal, and are bonded to the other: 2 S of Cu₃AsS₄ (from Cu to Zr)."]}, "run_times": ["structure search with the learned potential PET-MAD and D3 (152 atoms): 412 s on 16 vCPUs (AMD EPYC).", "r²SCAN+rVV10 potentials and edges of a bulk crystal in our DFT code (16 atoms): 9 s on 16 vCPUs (AMD EPYC).", "HSE06 band edges of a bulk crystal in our DFT code (16 atoms): 26 s on 16 vCPUs (Intel Xeon).", "r²SCAN+rVV10 relaxation of a slab in our DFT code, 3 runs (72 to 152 atoms): 62 to 647 s each on 16 vCPUs (Intel Xeon).", "r²SCAN+rVV10 single point of a slab in our DFT code, 3 runs (72 to 152 atoms): 42 to 455 s each on 16 vCPUs (Intel Xeon)."]}